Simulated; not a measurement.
{"material": "R-3 BaSnF₆(10-10) on Fm-3m BaTe(100)", "family": "junctions of semiconductors and insulators", "design": {"substrate": "BaTe", "film": "BaSnF6", "fit": 1}, "method": "One abrupt interface between two stoichiometric slabs in vacuum, at 0 K, with the film strained to the substrate. Indices are on the axes of each space group's standard setting. Each crystal was relaxed beforehand in r²SCAN+rVV10 in VASP. The learned potential PET-MAD ranked its faces and endings, and with D3 chose the arrangement, and but for magnetic metals and some other magnets set the film's thinning and inner displacements and each slab's far face, which DFT holds as they are. r²SCAN+rVV10 in our DFT code (PAW, 480 eV, dipole correction) relaxed up to 6 Å on each side of the interface, and the same atoms of each slab alone, for up to three pairs of endings. The values are those of the pair with the highest work of separation less the cost of its two cuts, which is the potential's less what the bare slabs gain in DFT. Band edges are those of the unstrained bulk crystals in HSE06, plus any spin–orbit shift from r²SCAN in VASP, lined up by the atoms' potentials in each slab's middle, and followed to the interface along any field there.", "check_against_measurements": {"summary": "The valence offsets were compared with published measurements on 103 pairs, whatever face was measured, and the conduction offsets on 40, many of them derived from measured gaps. They were 0.91 and 0.93 eV off (root mean square). Half of the valence offsets were within 0.38 eV, but 19 missed by over 1 eV, and the worst by 3.9 eV. Sorted afterwards, those with a face that is said to be made neutral by a partly filled plane, or with a warning of a field, did no better than predicting no change, and those with a gap of over 6 eV were about 1.2 eV off. The work and the dipole are unchecked. About a fifth of the library was added after this comparison: most of its magnets, ordered alloys and semimetals, every crystal of over 24 atoms, and those with Pr, Nd or a noble gas.", "properties": {"valence offset": {"bar": "missed, with a mean error in a change of 0.92 eV, against a bar of 0.35 and 1.76 for predicting no change", "least_change_taken_as_resolved": "0.95 eV"}, "conduction offset": {"bar": "missed, with a mean error in a change of 0.70 eV, against a bar of 0.35 and 1.42 for predicting no change", "least_change_taken_as_resolved": "0.95 eV"}}}, "known_limit": "Our DFT code often warns that a k-mesh, which is shifted off Γ, lacks the crystal's symmetry. For 107 bulk crystals with that warning, the HSE06 gaps were within 0.1 eV of VASP's. Its effect on the slabs is untested.", "warnings": ["Nothing tests how far the two crystals would react in time, or whether this interface could be grown. Other faces, endings or oxygen contents can give very different values."], "caution": "Some of these results are doubtful; see the notes after them.", "substrate": {"formula": "BaTe", "space_group": "Fm-3m", "lattice_lengths_A": [7.02, 7.02, 7.02], "face": "(100)", "cells_in_the_ending": 1, "outer_planes_before_relaxing": "BaTe, BaTe at 3.5 Å", "on_the_relaxed_bare_face": "each element's outermost atom lies at a depth of 0.0 Å for Te and 0.1 Å for Ba", "hse06_gap_eV": 2.04, "r2scan_rvv10_gap_without_spin_orbit_coupling_eV": 1.92, "spin_orbit_coupling_included": true, "bare_ionisation_energy_eV": 4.57, "bare_electron_affinity_eV": 2.53}, "film": {"formula": "BaSnF6", "space_group": "R-3", "lattice_lengths_A": [7.32, 7.32, 7.318], "face": "(10-10)", "cells_in_the_ending": 1, "outer_planes_before_relaxing": "F, F at 0.4 Å, F at 1.1 Å, BaSn at 1.5 Å (the cut goes through a plane of F₂, and leaves it partly filled, with F)", "on_the_relaxed_bare_face": "each element's outermost atom lies at a depth of 0.0 Å for F, 1.4 Å for Sn and 1.6 Å for Ba", "note": "The lattice lengths are the unstrained crystal's, and the bare levels the strained film's.", "hse06_gap_eV": 7.75, "r2scan_rvv10_gap_without_spin_orbit_coupling_eV": 6.27, "spin_orbit_coupling_included": true, "bare_ionisation_energy_eV": 11.29, "bare_electron_affinity_eV": 3.54}, "fit": "1 cell of BaSnF₆(10-10) on 2 of BaTe(100), with [1-210] along [001], in 49.3 Å² and 96 atoms; the film is strained by −4.1% and −4.1% in the plane and +3.4% along its normal", "values": {"valence_offset_eV": -6.67, "conduction_offset_eV": -0.96, "work_of_separation_J_per_m2": 0.37, "shortest_distance_across_A": 2.67, "interface_dipole_eV": 0.05, "alignment": "staggered (type II), with the lower conduction edge in BaSnF₆ and the higher valence edge in BaTe"}, "standard_errors": {}, "definitions": {"valence_offset_eV": "The film's valence edge less the substrate's.", "conduction_offset_eV": "The film's conduction edge less the substrate's.", "work_of_separation_J_per_m2": "The energy to part the interface into two relaxed slabs, with the film still strained.", "shortest_distance_across_A": "The shortest distance between an atom of the substrate and one of the film.", "interface_dipole_eV": "How far joining raises the film's levels against the substrate's, from where a common vacuum level puts them."}, "search": ["the learned potential PET-MAD, with D3's dispersion, relaxed 32 placings, and has a work of separation of 0.57 J/m² for this one", "BaTe ends, before relaxing and in one cell of its face, in BaTe, BaTe at 3.5 Å", "BaSnF₆ ends, before relaxing and in one cell of its face, in F, F at 0.4 Å, F at 1.1 Å, BaSn at 1.5 Å (the cut goes through a plane of F₂, and leaves it partly filled, with F)"], "other_endings": [], "bonding": "shortest distance across 2.67 Å (F–Ba, the film's atom first); contacts within 1.17 times their covalent radii and 0.7 Å of both atoms' shortest: F–Ba 4.1 per nm² at 2.67–2.82 Å", "structure": {"cell_A": [[4.964, 4.964, 0.0], [-4.964, 4.964, 0.0], [0.0, 0.0, 53.76]], "symbols": "Ba Te Ba Te Ba Te Ba Te Ba Te Ba Te Ba Te Ba Te Ba Te Ba Te Ba Te Ba Te F F F Ba Sn F F F F F F Ba Sn F F F F F F Ba Sn F F F F F F Ba Sn F F F F F F Ba Sn F F F F F F Ba Sn F F F F F F Ba Sn F F F F F F Ba Sn F F F F F F Ba Sn F F F", "substrate_atoms": 24, "positions_from_the_learned_potential_A": [[-2.48, 7.45, 6.71], [0.0, 0.0, 6.63], [-4.96, 4.97, 10.12], [2.49, 2.49, 10.14], [2.48, 2.48, 13.64], [0.0, 0.0, 13.64], [0.0, 0.0, 17.15], [2.48, 2.48, 17.15], [-2.47, 7.42, 20.72], [4.94, 4.97, 20.58], [-0.04, 0.04, 24.09], [-2.44, 7.38, 24.16], [-2.48, 2.49, 6.71], [0.0, 4.97, 6.63], [0.01, 4.97, 10.12], [-2.48, 2.49, 10.14], [2.48, 7.45, 13.64], [-0.0, 4.96, 13.64], [0.0, 4.96, 17.15], [2.48, 7.45, 17.15], [-2.49, 2.49, 20.7], [0.02, 4.95, 20.63], [0.06, 4.91, 24.29], [-2.53, 2.55, 24.1], [3.33, 4.26, 47.13], [1.24, 8.32, 46.8], [-0.59, 6.62, 46.05], [1.98, 6.02, 45.5], [-0.4, 8.55, 45.75], [-0.24, 0.57, 45.31], [-2.51, 5.01, 44.85], [0.25, 4.21, 44.64], [2.93, 3.61, 44.59], [0.66, 8.05, 44.14], [-1.53, 2.48, 43.83], [1.18, 1.89, 43.39], [-1.32, 4.41, 43.44], [-1.07, 6.31, 43.02], [1.65, 5.74, 42.71], [4.37, 5.12, 42.38], [-2.87, 4.51, 42.21], [-0.16, 3.83, 41.96], [2.62, 3.3, 41.58], [0.33, 7.72, 41.25], [2.8, 5.22, 41.2], [-1.99, 2.18, 40.83], [0.81, 1.61, 40.52], [-1.41, 5.95, 40.19], [1.22, 5.31, 40.03], [3.96, 4.69, 39.7], [-3.17, 4.12, 39.39], [-0.51, 3.56, 39.02], [-2.99, 6.05, 39.02], [2.14, 3.0, 38.65], [-0.02, 7.4, 38.34], [2.73, 6.78, 38.0], [0.39, 1.18, 37.85], [-1.83, 5.52, 37.52], [0.97, 4.95, 37.21], [3.63, 4.39, 36.84], [1.15, 6.87, 36.83], [-3.65, 3.83, 36.46], [-0.84, 3.26, 36.16], [1.9, 2.64, 35.82], [-0.44, 6.97, 35.66], [2.31, 6.35, 35.33], [0.14, 0.81, 35.02], [-2.16, 5.22, 34.65], [0.32, 2.74, 34.65], [0.49, 4.66, 34.28], [3.29, 4.09, 33.97], [1.07, 8.43, 33.63], [-1.26, 2.83, 33.48], [1.48, 2.21, 33.15], [-0.72, 6.61, 32.76], [1.96, 6.04, 32.55], [-0.51, 8.54, 32.48], [-0.32, 0.53, 32.09], [-2.52, 4.92, 31.69], [0.2, 4.27, 31.43], [2.9, 3.7, 31.25], [0.63, 8.02, 30.94], [-1.63, 2.44, 30.61], [1.13, 1.93, 30.39], [-1.35, 4.35, 30.22], [-1.16, 6.28, 29.8], [1.58, 5.67, 29.49], [4.35, 5.17, 29.11], [-2.91, 4.56, 28.99], [-0.17, 3.74, 28.79], [2.58, 3.25, 28.28], [0.34, 7.73, 28.27], [2.72, 5.19, 27.96], [-2.11, 2.14, 27.61], [1.1, 5.29, 26.79], [4.07, 4.69, 26.57]], "relaxed_positions_A": [[-2.48, 7.45, 6.71], [0.0, 0.0, 6.63], [-4.96, 4.97, 10.12], [2.49, 2.49, 10.14], [2.48, 2.48, 13.64], [0.0, 0.0, 13.64], [0.0, 0.0, 17.15], [2.48, 2.48, 17.15], [-2.47, 7.45, 20.7], [4.94, 4.99, 20.62], [-0.04, 0.09, 24.06], [-2.43, 7.41, 24.26], [-2.48, 2.49, 6.71], [0.0, 4.97, 6.63], [0.01, 4.97, 10.12], [-2.48, 2.49, 10.14], [2.48, 7.45, 13.64], [0.0, 4.96, 13.64], [0.0, 4.96, 17.15], [2.48, 7.45, 17.15], [-2.51, 2.51, 20.68], [0.01, 4.96, 20.7], [0.03, 4.93, 24.22], [-2.58, 2.57, 24.21], [3.34, 4.23, 46.98], [1.26, 8.29, 46.65], [-0.58, 6.59, 45.9], [1.99, 5.99, 45.36], [-0.38, 8.52, 45.61], [-0.22, 0.54, 45.16], [-2.49, 4.98, 44.7], [0.27, 4.18, 44.49], [2.94, 3.58, 44.44], [0.68, 8.02, 43.99], [-1.51, 2.45, 43.68], [1.19, 1.86, 43.24], [-1.3, 4.38, 43.3], [-1.06, 6.28, 42.88], [1.67, 5.7, 42.56], [4.38, 5.08, 42.23], [-2.85, 4.48, 42.07], [-0.15, 3.8, 41.81], [2.63, 3.27, 41.43], [0.35, 7.69, 41.1], [2.82, 5.19, 41.05], [-1.98, 2.14, 40.68], [0.82, 1.57, 40.38], [-1.4, 5.92, 40.04], [1.23, 5.28, 39.89], [3.98, 4.66, 39.55], [-3.15, 4.09, 39.24], [-0.5, 3.53, 38.87], [-2.98, 6.01, 38.87], [2.16, 2.97, 38.5], [-0.0, 7.37, 38.19], [2.74, 6.75, 37.85], [0.4, 1.14, 37.7], [-1.81, 5.49, 37.37], [0.98, 4.92, 37.06], [3.64, 4.36, 36.69], [1.16, 6.84, 36.69], [-3.63, 3.8, 36.31], [-0.83, 3.23, 36.01], [1.91, 2.61, 35.67], [-0.42, 6.94, 35.52], [2.32, 6.31, 35.18], [0.16, 0.78, 34.87], [-2.15, 5.18, 34.5], [0.33, 2.7, 34.5], [0.5, 4.63, 34.13], [3.31, 4.06, 33.82], [1.09, 8.4, 33.49], [-1.25, 2.8, 33.33], [1.5, 2.18, 33.0], [-0.7, 6.59, 32.67], [1.96, 6.0, 32.31], [-0.5, 8.51, 32.33], [-0.31, 0.5, 31.97], [-2.51, 4.92, 31.58], [0.19, 4.24, 31.34], [2.89, 3.66, 31.15], [0.64, 7.98, 30.81], [-1.59, 2.45, 30.52], [1.13, 1.9, 30.18], [-1.35, 4.35, 30.1], [-1.14, 6.27, 29.69], [1.59, 5.65, 29.48], [4.33, 5.09, 29.13], [-2.92, 4.55, 28.91], [-0.14, 3.76, 28.7], [2.59, 3.24, 28.23], [0.34, 7.7, 28.01], [2.73, 5.18, 27.93], [-2.05, 2.14, 27.71], [1.11, 5.32, 26.8], [4.13, 4.75, 26.58]], "largest_force_eV_per_A": 0.076}, "notes_on_the_results": {"warnings": ["In the slab of BaSnF₆, the elements' potentials have shifted from the bulk's by amounts that differ by 0.39 eV, and their mean places its edges.", "BaSnF₆'s bare levels, and so the dipole, are those of its partly filled plane, and may be far from a real surface's. So may the line-up, where the crystals hardly bond."]}, "run_times": ["structure search with the learned potential PET-MAD and D3 (96 atoms): 315 s on 16 vCPUs (AMD EPYC).", "r²SCAN+rVV10 potentials and edges of a bulk crystal in our DFT code, 2 runs (2 to 8 atoms): 6 to 9 s each on 16 vCPUs (AMD EPYC).", "HSE06 band edges of a bulk crystal in our DFT code, 2 runs (2 to 8 atoms): 8 to 9 s each on 16 vCPUs (AMD EPYC).", "r²SCAN+rVV10 relaxation of a slab in our DFT code, 3 runs (24 to 96 atoms): 24 to 177 s each on 16 vCPUs (AMD EPYC, Intel Xeon).", "r²SCAN+rVV10 single point of a slab in our DFT code, 3 runs (24 to 96 atoms): 27 to 166 s each on 16 vCPUs (AMD EPYC, Intel Xeon)."]}